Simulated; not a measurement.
{"formula": "Nb5Pd4Si4", "space_group": "I4/m", "property": "orbital make-up of the electronic states", "method": {"name": "r²SCAN, with Löwdin's projections of the states", "program": "our DFT code", "known_error": "In our tests on 61 crystals, our DFT code and VASP agreed within 0.05 eV on a centre and 1 point on a share nine times in ten, but another choice of orbitals often changes a share by 10 to 60% of itself, and typically moves a centre by 0.1 eV, or by 0.3 for an early metal's d and 0.7 for a metal's p."}, "notes": ["Our DFT code projects the states on free atoms' orbitals, made orthogonal by Löwdin's method, and our own script averages over energy, so counts and shares are approximate.", "A shell's centre is the mean energy of the middle 80% of its filled states, over all its element's atoms, and its marks are the means around their 10% and 90% points. Its count includes its share of the bonds, so a formally empty shell has one too.", "Energies are from the Fermi level, and states are counted down to −12 eV, or −17 for Nb 4d and Si 3p. A shell may have gaps between its marks, so its centre is a mean and needn't be a level. Weight in a distant band can pull a mark far out, and the centre too.", "Densities of states are of both spins, and are converged to about 5%, except beside narrow peaks and in dips. Those at the Fermi level are averaged over about 0.1 eV, so beside a steep edge they take in its tail.", "The rest of the states lies in shells that aren't named, such as most elements' outer s, or in no orbital, as between the atoms. Most metals' empty p shells aren't projected on, so their neighbours' counts and shares take in part of that weight."], "values": {"filled_shells": {"Nb 4d": {"electrons_per_atom": 4.3, "centre_eV": -2.34, "lower_mark_eV": -5.9, "upper_mark_eV": -0.5}, "Pd 4d": {"electrons_per_atom": 9.2, "centre_eV": -3.89, "lower_mark_eV": -5.8, "upper_mark_eV": -1.7}, "Si 3p": {"electrons_per_atom": 2.9, "centre_eV": -3.79, "lower_mark_eV": -6.0, "upper_mark_eV": -1.1}}, "states_at_the_fermi_level_per_eV_per_atom": 0.68, "mean_states_per_eV_per_atom_in_ranges_from_the_fermi_level": {"−1.5 to 0 eV": 0.68, "−0.3 to 0 eV": 0.61, "0 to 0.3 eV": 0.53, "0 to 1.5 eV": 0.49}, "shares_at_the_fermi_level_percent": {"Nb 4d": 60, "Pd 4d": 21, "Si 3p": 12, "the rest": 7}, "states_at_the_fermi_level_per_eV_per_atom_of_its_element": {"Nb 4d": 1.06, "Pd 4d": 0.46, "Si 3p": 0.26}}, "structure": {"cell": {"a": 10.492, "c": 3.647}, "sites": [["Nb", "2a", 0, 0, 0], ["Nb", "8h", 0.3075, 0.3753, 0], ["Pd", "8h", 0.1137, 0.5895, 0], ["Si", "8h", 0.0598, 0.2463, 0]], "relaxed_in": "r²SCAN", "starting_structure": "a guess, made by putting other elements into another crystal's structure, and relaxing or resizing it with learned potentials"}, "ground_state": {"method": "r²SCAN", "program": "our DFT code", "energy_above_hull_meV_per_atom": 20, "magnetic_order": "none"}, "notes_on_the_results": {"notes": ["Within 1.5 eV of the Fermi level the density of states, per eV and atom and averaged over about 0.1 eV, is highest (1.15) at −1.40 eV. Within 1.5 eV of the Fermi level it is lowest (0.43) at +0.90 eV."]}, "run_times": {"this_property": ["Our DFT code, r²SCAN single point with density of states (13 atoms, 10×10×10 k-mesh, 19×19×19 k-mesh for the density of states): 90 s on 16 vCPUs (AMD EPYC)."]}}